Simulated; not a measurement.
{"material": "F-43m ZnTe(110) on P-4m2 AlGaAs₂(001) [zincblende (100)]", "family": "junctions of semiconductors and insulators", "design": {"substrate": "AlGaAs2", "film": "ZnTe", "fit": 1}, "method": "One abrupt interface between two stoichiometric slabs in vacuum, at 0 K, with the film strained to the substrate. Indices are on the axes of each space group's standard setting. Each crystal was relaxed beforehand in r²SCAN+rVV10 in VASP. The learned potential PET-MAD ranked its faces and endings, and with D3 chose the arrangement, and but for magnetic metals and some other magnets set the film's thinning and inner displacements and each slab's far face, which DFT holds as they are. r²SCAN+rVV10 in our DFT code (PAW, 480 eV, dipole correction) relaxed up to 6 Å on each side of the interface, and the same atoms of each slab alone, for up to three pairs of endings. The values are those of the pair with the highest work of separation less the cost of its two cuts, which is the potential's less what the bare slabs gain in DFT. Band edges are those of the unstrained bulk crystals in HSE06, plus any spin–orbit shift from r²SCAN in VASP, lined up by the atoms' potentials in each slab's middle, and followed to the interface along any field there.", "check_against_measurements": {"summary": "The valence offsets were compared with published measurements on 103 pairs, whatever face was measured, and the conduction offsets on 40, many of them derived from measured gaps. They were 0.91 and 0.93 eV off (root mean square). Half of the valence offsets were within 0.38 eV, but 19 missed by over 1 eV, and the worst by 3.9 eV. Sorted afterwards, those with a face that is said to be made neutral by a partly filled plane, or with a warning of a field, did no better than predicting no change, and those with a gap of over 6 eV were about 1.2 eV off. The work and the dipole are unchecked. About a fifth of the library was added after this comparison: most of its magnets, ordered alloys and semimetals, every crystal of over 24 atoms, and those with Pr, Nd or a noble gas.", "properties": {"valence offset": {"bar": "missed, with a mean error in a change of 0.92 eV, against a bar of 0.35 and 1.76 for predicting no change", "least_change_taken_as_resolved": "0.95 eV"}, "conduction offset": {"bar": "missed, with a mean error in a change of 0.70 eV, against a bar of 0.35 and 1.42 for predicting no change", "least_change_taken_as_resolved": "0.95 eV"}}}, "warnings": ["Under this face, AlGaAs₂'s ordered cell has planes with unlike shares of Ga and Al, where a random alloy's are alike. So its bare levels and the values belong to this ordering and ending, and needn't be the alloy's.", "AlGaAs₂ is a small ordered cell, which stands for a crystal whose mixed atoms are usually disordered. Its gap and band edges may differ from a random one's by a few tenths of an eV.", "Nothing tests how far the two crystals would react in time, or whether this interface could be grown. Other faces, endings or oxygen contents can give very different values."], "caution": "Some of these results are doubtful; see the notes after them.", "substrate": {"formula": "AlGaAs2", "space_group": "P-4m2", "lattice_lengths_A": [3.996, 3.996, 5.672], "face": "(001)", "cells_in_the_ending": 2, "outer_planes_before_relaxing": "Ga, As₂ at 1.4 Å, Al₂ at 2.8 Å", "on_the_relaxed_bare_face": "each element's outermost atom lies at a depth of 0.0 Å for Ga, 0.1 Å for As and 1.6 Å for Al", "hse06_gap_eV": 1.75, "r2scan_rvv10_gap_without_spin_orbit_coupling_eV": 1.46, "spin_orbit_coupling_included": true, "bare_ionisation_energy_eV": 5.21, "bare_electron_affinity_eV": 3.46}, "film": {"formula": "ZnTe", "space_group": "F-43m", "lattice_lengths_A": [6.085, 6.085, 6.085], "face": "(110)", "cells_in_the_ending": 1, "outer_planes_before_relaxing": "ZnTe, ZnTe at 2.2 Å", "on_the_relaxed_bare_face": "each element's outermost atom lies at a depth of 0.0 Å for Te and 0.7 Å for Zn", "note": "The lattice lengths are the unstrained crystal's, and the bare levels the strained film's.", "hse06_gap_eV": 2.03, "r2scan_rvv10_gap_without_spin_orbit_coupling_eV": 1.83, "spin_orbit_coupling_included": true, "bare_ionisation_energy_eV": 5.37, "bare_electron_affinity_eV": 3.34}, "fit": "6 cells of ZnTe(110) on 10 of AlGaAs₂(001), with [1-10] along [1-30], in 159.7 Å² and 268 atoms; the film is strained by +3.8% and −2.1% in the plane and −1.1% along its normal", "values": {"valence_offset_eV": -0.17, "conduction_offset_eV": 0.11, "work_of_separation_J_per_m2": 0.27, "shortest_distance_across_A": 2.45, "interface_dipole_eV": -0.01, "alignment": "between types I and II, as the two conduction edges are nearly level"}, "standard_errors": {}, "definitions": {"valence_offset_eV": "The film's valence edge less the substrate's.", "conduction_offset_eV": "The film's conduction edge less the substrate's.", "work_of_separation_J_per_m2": "The energy to part the interface into two relaxed slabs, with the film still strained.", "shortest_distance_across_A": "The shortest distance between an atom of the substrate and one of the film.", "interface_dipole_eV": "How far joining raises the film's levels against the substrate's, from where a common vacuum level puts them."}, "search": ["the learned potential PET-MAD, with D3's dispersion, relaxed 32 placings, and has a work of separation of 0.27 J/m² for this one", "AlGaAs₂(001) is made neutral by a partly filled outer plane, and ends, before relaxing and in 2 cells of its face, in Ga, As₂ at 1.4 Å, Al₂ at 2.8 Å", "ZnTe ends, before relaxing and in one cell of its face, in ZnTe, ZnTe at 2.2 Å", "AlGaAs₂'s indices are on its ordered cell's axes, and its (001) is the (100) face of its parent zincblende"], "other_endings": [], "bonding": "shortest distance across 2.45 Å (Zn–As, the film's atom first); contacts within 1.17 times their covalent radii and 0.7 Å of both atoms' shortest: Zn–As 3.1 per nm² at 2.45–2.67 Å, Te–Ga 3.1 per nm² at 2.66–2.92 Å", "structure": {"cell_A": [[-3.996, 11.988, 0.0], [-11.988, -3.996, 0.0], [0.0, 0.0, 53.76]], "symbols": "Ga As As Al Al As As Ga Ga As As Al Al As As Ga Ga As As Al Al As As Ga Ga As As Al Al As As Ga Ga As As Al Al As As Ga Ga As As Al Al As As Ga Ga As As Al Al As As Ga Ga As As Al Al As As Ga Ga As As Al Al As As Ga Ga As As Al Al As As Ga Ga As As Al Al As As Ga Ga As As Al Al As As Ga Ga As As Al Al As As Ga Ga As As Al Al As As Ga Ga As As Al Al As As Ga Ga As As Al Al As As Ga Ga As As Al Al As As Ga Ga As As Al Al As As Ga Ga As As Al Al As As Ga Ga As As Al Al As As Ga Zn Te Zn Te Zn Te Zn Te Zn Te Zn Te Zn Te Zn Te Zn Te Zn Te Zn Te Zn Te Zn Te Zn Te Zn Te Zn Te Zn Te Zn Te Zn Te Zn Te Zn Te Zn Te Zn Te Zn Te Zn Te Zn Te Zn Te Zn Te Zn Te Zn Te Zn Te Zn Te Zn Te Zn Te Zn Te Zn Te Zn Te Zn Te Zn Te Zn Te Zn Te Zn Te Zn Te Zn Te Zn Te Zn Te Zn Te Zn Te Zn Te Zn Te Zn Te Zn Te Zn Te Zn Te", "substrate_atoms": 160, "positions_from_the_learned_potential_A": [[-7.99, -0.0, 6.9], [-7.99, 5.71, 6.95], [-7.99, 2.28, 6.95], [-9.99, 5.99, 8.44], [-9.99, 1.99, 8.45], [-5.99, 3.99, 9.88], [-10.0, 3.99, 9.88], [-7.99, 0.0, 11.3], [-7.99, 4.0, 11.3], [-7.99, 5.99, 12.72], [-7.99, 2.0, 12.72], [-9.99, 5.99, 14.13], [-9.99, 2.0, 14.13], [-5.99, 4.0, 15.55], [-9.99, 4.0, 15.55], [-7.99, 0.0, 16.97], [-7.99, 4.0, 16.97], [-7.99, 5.99, 18.39], [-7.99, 2.0, 18.39], [-9.99, 5.99, 19.8], [-9.99, 2.0, 19.8], [-5.99, 4.0, 21.22], [-9.99, 4.0, 21.22], [-7.99, 0.01, 22.66], [-7.99, 4.0, 22.63], [-8.04, 5.99, 24.0], [-7.94, 2.01, 24.05], [-10.03, 6.13, 25.42], [-9.98, 2.1, 25.41], [-5.92, 4.05, 27.07], [-10.47, 4.12, 26.75], [-8.25, 3.82, 27.33], [-11.99, 4.0, 6.9], [-7.99, -2.28, 6.95], [-11.99, 6.28, 6.95], [-9.99, -2.0, 8.44], [-13.99, 5.99, 8.45], [-9.98, 7.99, 9.88], [-13.99, 7.99, 9.88], [-11.99, 4.0, 11.3], [-11.99, 7.99, 11.3], [-7.99, -2.0, 12.72], [-11.99, 5.99, 12.72], [-9.99, -2.0, 14.13], [-13.99, 5.99, 14.13], [-9.99, 7.99, 15.55], [-13.99, 7.99, 15.55], [-11.99, 4.0, 16.97], [-11.99, 7.99, 16.97], [-7.99, -2.0, 18.39], [-11.99, 5.99, 18.39], [-9.99, -2.0, 19.8], [-13.99, 5.99, 19.8], [-9.99, 7.99, 21.22], [-13.99, 7.99, 21.22], [-12.0, 4.03, 22.66], [-11.99, 8.03, 22.65], [-7.94, -1.96, 24.11], [-12.06, 6.05, 24.08], [-9.93, -2.0, 25.53], [-13.98, 5.97, 25.63], [-9.71, 8.12, 26.9], [-14.1, 7.99, 27.09], [-11.85, 8.21, 27.92], [-4.0, 11.99, 6.9], [-11.99, 1.71, 6.95], [-11.99, -1.71, 6.95], [-2.0, 5.99, 8.44], [-2.0, 1.99, 8.45], [-9.98, -0.0, 9.88], [-2.0, 3.99, 9.88], [0.0, 0.0, 11.3], [-11.99, 0.0, 11.3], [-11.99, 2.0, 12.72], [-11.99, -2.0, 12.72], [-2.0, 5.99, 14.13], [-2.0, 2.0, 14.13], [-9.99, 0.0, 15.55], [-2.0, 4.0, 15.55], [0.0, 0.0, 16.97], [-11.99, 0.0, 16.97], [-11.99, 2.0, 18.39], [-11.99, -2.0, 18.39], [-2.0, 5.99, 19.8], [-2.0, 2.0, 19.8], [-9.99, 0.0, 21.22], [-2.0, 4.0, 21.22], [-3.98, 11.92, 22.65], [-11.98, 0.01, 22.61], [-12.04, 1.98, 24.06], [-11.88, -2.01, 24.01], [-2.04, 5.99, 25.54], [-1.92, 1.92, 25.33], [-9.6, 0.08, 26.91], [-2.13, 3.86, 26.93], [-11.84, -0.01, 26.75], [-4.0, 4.0, 6.9], [-4.0, 9.7, 6.95], [-4.0, 6.28, 6.95], [-6.0, 9.99, 8.44], [-5.99, 5.99, 8.45], [-13.98, 3.99, 9.88], [-6.0, 7.99, 9.88], [-4.0, 4.0, 11.3], [-4.0, 7.99, 11.3], [-4.0, 9.99, 12.72], [-4.0, 5.99, 12.72], [-5.99, 9.99, 14.13], [-5.99, 5.99, 14.13], [-13.99, 4.0, 15.55], [-5.99, 7.99, 15.55], [-4.0, 4.0, 16.97], [-4.0, 7.99, 16.97], [-4.0, 9.99, 18.39], [-4.0, 5.99, 18.39], [-5.99, 9.99, 19.8], [-5.99, 5.99, 19.8], [-13.99, 4.0, 21.22], [-5.99, 7.99, 21.22], [-3.99, 4.01, 22.65], [-3.98, 7.94, 22.64], [-3.95, 9.9, 24.08], [-4.03, 5.97, 24.11], [-6.04, 9.71, 25.33], [-6.1, 5.95, 25.49], [-13.9, 3.91, 27.11], [-6.49, 7.88, 26.88], [-4.29, 7.95, 27.63], [-7.99, 7.99, 6.9], [-4.0, 1.71, 6.95], [-7.99, 10.27, 6.95], [-6.0, 2.0, 8.44], [-9.99, 9.99, 8.45], [-1.99, -0.0, 9.88], [-6.0, -0.0, 9.88], [-7.99, 7.99, 11.3], [-4.0, 0.0, 11.3], [-4.0, 2.0, 12.72], [-7.99, 9.99, 12.72], [-5.99, 2.0, 14.13], [-9.99, 9.99, 14.13], [-2.0, 0.0, 15.55], [-5.99, 0.0, 15.55], [-7.99, 7.99, 16.97], [-4.0, 0.0, 16.97], [-4.0, 2.0, 18.39], [-7.99, 9.99, 18.39], [-5.99, 2.0, 19.8], [-9.99, 9.99, 19.8], [-2.0, 0.0, 21.22], [-5.99, 0.0, 21.22], [-8.01, 8.0, 22.63], [-4.0, 0.03, 22.62], [-4.0, 2.01, 24.05], [-8.04, 10.03, 24.01], [-5.97, 2.14, 25.54], [-5.95, -1.9, 25.57], [-1.74, -0.2, 26.54], [-5.93, 0.22, 27.14], [-3.64, 0.35, 27.79], [-8.82, 5.19, 46.12], [-3.36, 4.79, 46.86], [-4.7, 4.35, 44.64], [-6.88, 5.84, 44.54], [-14.38, 3.33, 42.42], [-3.24, 4.83, 42.46], [-4.71, 4.33, 40.32], [-6.89, 5.83, 40.32], [-8.38, 5.33, 38.19], [-3.23, 4.83, 38.19], [-4.71, 4.33, 36.06], [-6.89, 5.83, 36.06], [-8.42, 5.36, 33.98], [-3.22, 4.77, 33.94], [-4.77, 4.37, 31.84], [-6.87, 5.95, 31.9], [-8.61, 4.94, 30.31], [-3.62, 5.42, 29.75], [-2.82, 7.19, 46.12], [-9.35, 2.79, 46.86], [-10.69, 2.35, 44.64], [-12.87, 3.84, 44.54], [-8.39, 5.33, 42.42], [-9.23, 2.83, 42.46], [-10.71, 2.34, 40.32], [-12.88, 3.83, 40.32], [-14.37, 3.34, 38.19], [-9.22, 2.83, 38.19], [-10.71, 2.34, 36.06], [-12.88, 3.83, 36.06], [-14.35, 3.26, 33.94], [-9.21, 2.83, 33.91], [-10.7, 2.22, 31.82], [-12.79, 3.81, 31.87], [-14.16, 3.65, 29.66], [-8.93, 2.47, 29.68], [-7.48, 1.19, 46.12], [-2.02, 0.79, 46.86], [-3.37, 0.35, 44.64], [-5.55, 1.84, 44.54], [-13.05, -0.66, 42.42], [-1.91, 0.83, 42.46], [-3.38, 0.34, 40.32], [-5.56, 1.83, 40.32], [-7.04, 1.34, 38.19], [-1.9, 0.83, 38.19], [-3.38, 0.34, 36.06], [-5.56, 1.83, 36.06], [-7.01, 1.36, 33.89], [-1.83, 0.84, 34.01], [-3.43, 0.44, 32.02], [-5.58, 1.81, 31.67], [-6.86, 0.78, 29.44], [-2.12, 1.1, 29.83], [-1.49, 3.19, 46.12], [-8.02, -1.21, 46.86], [-9.36, -1.65, 44.64], [-11.54, -0.16, 44.54], [-7.06, 1.34, 42.42], [-7.9, -1.17, 42.46], [-9.38, -1.66, 40.32], [-11.55, -0.17, 40.32], [-13.04, -0.66, 38.19], [-7.89, -1.16, 38.19], [-9.38, -1.66, 36.06], [-11.55, -0.17, 36.06], [-12.98, -0.64, 33.87], [-7.92, -1.12, 33.91], [-9.53, -1.78, 31.89], [-11.68, -0.19, 31.55], [-1.73, 3.7, 29.58], [-7.93, -1.65, 29.77], [-10.15, 9.18, 46.12], [-4.69, 8.78, 46.86], [-6.03, 8.34, 44.64], [-8.21, 9.83, 44.54], [-15.71, 7.33, 42.42], [-4.57, 8.82, 42.46], [-6.05, 8.33, 40.32], [-8.22, 9.82, 40.32], [-9.71, 9.33, 38.19], [-4.56, 8.82, 38.19], [-6.05, 8.33, 36.06], [-8.22, 9.82, 36.06], [-9.74, 9.38, 33.98], [-4.51, 8.79, 33.96], [-5.92, 8.45, 31.77], [-8.11, 9.87, 31.9], [-9.9, 8.87, 30.38], [-4.25, 9.37, 29.86], [-4.15, 11.18, 46.12], [-10.68, 6.79, 46.86], [-12.02, 6.34, 44.64], [-14.21, 7.84, 44.54], [-9.72, 9.33, 42.42], [-10.57, 6.83, 42.46], [-12.04, 6.33, 40.32], [-14.22, 7.83, 40.32], [-15.7, 7.33, 38.19], [-10.55, 6.83, 38.19], [-12.04, 6.33, 36.06], [-14.22, 7.83, 36.06], [-15.65, 7.3, 33.93], [-10.55, 6.88, 34.01], [-12.22, 6.37, 32.06], [-14.35, 7.79, 31.76], [-4.17, 11.67, 28.43], [-10.71, 6.48, 29.93]], "relaxed_positions_A": [[-7.99, -0.0, 6.9], [-7.99, 5.71, 6.95], [-7.99, 2.28, 6.95], [-9.99, 5.99, 8.44], [-9.99, 1.99, 8.45], [-5.99, 3.99, 9.88], [-10.0, 3.99, 9.88], [-7.99, 0.0, 11.3], [-7.99, 4.0, 11.3], [-7.99, 5.99, 12.72], [-7.99, 2.0, 12.72], [-9.99, 5.99, 14.13], [-9.99, 2.0, 14.13], [-5.99, 4.0, 15.55], [-9.99, 4.0, 15.55], [-7.99, 0.0, 16.97], [-7.99, 4.0, 16.97], [-7.99, 5.99, 18.39], [-7.99, 2.0, 18.39], [-9.99, 5.99, 19.8], [-9.99, 2.0, 19.8], [-5.99, 4.0, 21.22], [-9.99, 4.0, 21.22], [-7.99, 0.01, 22.65], [-7.99, 4.0, 22.62], [-8.03, 5.99, 24.0], [-7.94, 2.01, 24.05], [-10.02, 6.14, 25.43], [-9.98, 2.1, 25.4], [-5.9, 4.04, 27.08], [-10.44, 4.12, 26.76], [-8.22, 3.87, 27.36], [-11.99, 4.0, 6.9], [-7.99, -2.28, 6.95], [-11.99, 6.28, 6.95], [-9.99, -2.0, 8.44], [-13.99, 5.99, 8.45], [-9.98, 7.99, 9.88], [-13.99, 7.99, 9.88], [-11.99, 4.0, 11.3], [-11.99, 7.99, 11.3], [-7.99, -2.0, 12.72], [-11.99, 5.99, 12.72], [-9.99, -2.0, 14.13], [-13.99, 5.99, 14.13], [-9.99, 7.99, 15.55], [-13.99, 7.99, 15.55], [-11.99, 4.0, 16.97], [-11.99, 7.99, 16.97], [-7.99, -2.0, 18.39], [-11.99, 5.99, 18.39], [-9.99, -2.0, 19.8], [-13.99, 5.99, 19.8], [-9.99, 7.99, 21.22], [-13.99, 7.99, 21.22], [-12.0, 4.04, 22.66], [-11.99, 8.02, 22.65], [-7.95, -1.97, 24.1], [-12.06, 6.06, 24.08], [-9.94, -1.99, 25.52], [-13.99, 5.97, 25.62], [-9.7, 8.12, 26.94], [-14.12, 8.0, 27.08], [-11.87, 8.23, 27.89], [-4.0, 11.99, 6.9], [-11.99, 1.71, 6.95], [-11.99, -1.71, 6.95], [-2.0, 5.99, 8.44], [-2.0, 1.99, 8.45], [-9.98, -0.0, 9.88], [-2.0, 3.99, 9.88], [0.0, 0.0, 11.3], [-11.99, 0.0, 11.3], [-11.99, 2.0, 12.72], [-11.99, -2.0, 12.72], [-2.0, 5.99, 14.13], [-2.0, 2.0, 14.13], [-9.99, 0.0, 15.55], [-2.0, 4.0, 15.55], [0.0, 0.0, 16.97], [-11.99, 0.0, 16.97], [-11.99, 2.0, 18.39], [-11.99, -2.0, 18.39], [-2.0, 5.99, 19.8], [-2.0, 2.0, 19.8], [-9.99, 0.0, 21.22], [-2.0, 4.0, 21.22], [-3.98, 11.91, 22.64], [-11.98, 0.01, 22.62], [-12.04, 2.0, 24.06], [-11.89, -2.02, 24.0], [-2.03, 6.0, 25.55], [-1.92, 1.92, 25.32], [-9.58, 0.08, 26.92], [-2.12, 3.85, 26.93], [-11.82, 0.0, 26.86], [-4.0, 4.0, 6.9], [-4.0, 9.7, 6.95], [-4.0, 6.28, 6.95], [-6.0, 9.99, 8.44], [-5.99, 5.99, 8.45], [-13.98, 3.99, 9.88], [-6.0, 7.99, 9.88], [-4.0, 4.0, 11.3], [-4.0, 7.99, 11.3], [-4.0, 9.99, 12.72], [-4.0, 5.99, 12.72], [-5.99, 9.99, 14.13], [-5.99, 5.99, 14.13], [-13.99, 4.0, 15.55], [-5.99, 7.99, 15.55], [-4.0, 4.0, 16.97], [-4.0, 7.99, 16.97], [-4.0, 9.99, 18.39], [-4.0, 5.99, 18.39], [-5.99, 9.99, 19.8], [-5.99, 5.99, 19.8], [-13.99, 4.0, 21.22], [-5.99, 7.99, 21.22], [-3.99, 4.01, 22.64], [-3.98, 7.94, 22.64], [-3.95, 9.9, 24.08], [-4.03, 5.97, 24.11], [-6.05, 9.71, 25.32], [-6.09, 5.95, 25.48], [-13.92, 3.92, 27.12], [-6.5, 7.89, 26.89], [-4.3, 7.93, 27.64], [-7.99, 7.99, 6.9], [-4.0, 1.71, 6.95], [-7.99, 10.27, 6.95], [-6.0, 2.0, 8.44], [-9.99, 9.99, 8.45], [-1.99, -0.0, 9.88], [-6.0, -0.0, 9.88], [-7.99, 7.99, 11.3], [-4.0, 0.0, 11.3], [-4.0, 2.0, 12.72], [-7.99, 9.99, 12.72], [-5.99, 2.0, 14.13], [-9.99, 9.99, 14.13], [-2.0, 0.0, 15.55], [-5.99, 0.0, 15.55], [-7.99, 7.99, 16.97], [-4.0, 0.0, 16.97], [-4.0, 2.0, 18.39], [-7.99, 9.99, 18.39], [-5.99, 2.0, 19.8], [-9.99, 9.99, 19.8], [-2.0, 0.0, 21.22], [-5.99, 0.0, 21.22], [-8.01, 7.99, 22.63], [-4.0, 0.02, 22.62], [-4.01, 2.01, 24.05], [-8.05, 10.02, 24.0], [-5.97, 2.13, 25.54], [-5.95, -1.91, 25.57], [-1.75, -0.2, 26.53], [-5.93, 0.22, 27.15], [-3.65, 0.33, 27.78], [-8.81, 5.19, 46.13], [-3.35, 4.79, 46.87], [-4.69, 4.34, 44.66], [-6.88, 5.84, 44.56], [-14.38, 3.33, 42.43], [-3.24, 4.83, 42.47], [-4.71, 4.33, 40.33], [-6.89, 5.83, 40.33], [-8.37, 5.33, 38.2], [-3.22, 4.83, 38.2], [-4.71, 4.33, 36.08], [-6.89, 5.83, 36.08], [-8.41, 5.37, 33.99], [-3.22, 4.76, 33.95], [-4.76, 4.38, 31.84], [-6.88, 5.94, 31.9], [-8.63, 4.93, 30.34], [-3.6, 5.46, 29.77], [-2.82, 7.18, 46.13], [-9.35, 2.79, 46.87], [-10.69, 2.35, 44.66], [-12.87, 3.84, 44.56], [-8.38, 5.33, 42.43], [-9.23, 2.83, 42.47], [-10.7, 2.34, 40.33], [-12.88, 3.83, 40.33], [-14.37, 3.33, 38.2], [-9.22, 2.83, 38.2], [-10.7, 2.34, 36.08], [-12.88, 3.83, 36.08], [-14.36, 3.25, 33.93], [-9.2, 2.84, 33.94], [-10.68, 2.2, 31.83], [-12.76, 3.81, 31.9], [-14.12, 3.68, 29.68], [-8.95, 2.46, 29.72], [-7.48, 1.19, 46.13], [-2.02, 0.79, 46.87], [-3.36, 0.35, 44.66], [-5.54, 1.84, 44.56], [-13.04, -0.66, 42.43], [-1.9, 0.83, 42.47], [-3.38, 0.34, 40.33], [-5.55, 1.83, 40.33], [-7.04, 1.34, 38.2], [-1.89, 0.83, 38.2], [-3.38, 0.34, 36.08], [-5.55, 1.83, 36.08], [-7.01, 1.37, 33.89], [-1.83, 0.83, 34.03], [-3.43, 0.45, 32.03], [-5.58, 1.82, 31.67], [-6.88, 0.78, 29.43], [-2.12, 1.1, 29.84], [-1.49, 3.19, 46.13], [-8.01, -1.21, 46.87], [-9.36, -1.65, 44.66], [-11.54, -0.16, 44.56], [-7.05, 1.33, 42.43], [-7.9, -1.17, 42.47], [-9.37, -1.66, 40.33], [-11.55, -0.17, 40.33], [-13.03, -0.66, 38.2], [-7.88, -1.17, 38.2], [-9.37, -1.66, 36.08], [-11.55, -0.17, 36.08], [-12.97, -0.65, 33.86], [-7.92, -1.11, 33.92], [-9.51, -1.78, 31.9], [-11.68, -0.2, 31.55], [-1.77, 3.69, 29.57], [-7.93, -1.65, 29.76], [-10.14, 9.18, 46.13], [-4.68, 8.78, 46.87], [-6.03, 8.34, 44.66], [-8.21, 9.83, 44.56], [-15.71, 7.33, 42.43], [-4.57, 8.82, 42.47], [-6.04, 8.33, 40.33], [-8.22, 9.82, 40.33], [-9.7, 9.33, 38.2], [-4.56, 8.82, 38.2], [-6.04, 8.33, 36.08], [-8.22, 9.82, 36.08], [-9.73, 9.39, 33.97], [-4.51, 8.79, 33.97], [-5.91, 8.45, 31.76], [-8.11, 9.87, 31.89], [-9.9, 8.86, 30.37], [-4.25, 9.37, 29.87], [-4.15, 11.18, 46.13], [-10.68, 6.78, 46.87], [-12.02, 6.34, 44.66], [-14.2, 7.83, 44.56], [-9.72, 9.33, 42.43], [-10.56, 6.82, 42.47], [-12.04, 6.33, 40.33], [-14.21, 7.82, 40.33], [-15.7, 7.33, 38.2], [-10.55, 6.83, 38.2], [-12.04, 6.33, 36.08], [-14.21, 7.82, 36.08], [-15.65, 7.29, 33.93], [-10.54, 6.89, 34.03], [-12.2, 6.37, 32.08], [-14.33, 7.8, 31.77], [-4.19, 11.66, 28.42], [-10.71, 6.47, 29.92]], "largest_force_eV_per_A": 0.075}, "notes_on_the_results": {"known_limit": "Our DFT code often warns that a k-mesh, which is shifted off Γ, lacks the crystal's symmetry. For 107 bulk crystals with that warning, the HSE06 gaps were within 0.1 eV of VASP's. Its effect on the slabs is untested. ", "warnings": ["AlGaAs₂'s bare levels, and so the dipole, are those of its partly filled plane, and may be far from a real surface's. So may the line-up, where the crystals hardly bond.", "The joined cell has rearranged, moving an atom of Ga in AlGaAs₂ by 1.5 Å and an atom of Zn in ZnTe by 1.4 Å, and another search could end elsewhere.", "Alone, the slab of AlGaAs₂ has rearranged, moving an atom of Ga by 1.2 Å. Its bare levels are that slab's, and the work is measured against it."]}, "run_times": ["structure search with the learned potential PET-MAD and D3 (268 atoms): 571 s on 16 vCPUs (AMD EPYC).", "r²SCAN+rVV10 potentials and edges of a bulk crystal in our DFT code, 2 runs (2 to 4 atoms): 4 to 7 s each on 16 vCPUs (AMD EPYC, Intel Xeon).", "HSE06 band edges of a bulk crystal in our DFT code, 2 runs (2 to 4 atoms): 9 to 26 s each on 16 vCPUs (AMD EPYC, Intel Xeon).", "r²SCAN+rVV10 relaxation of a slab in our DFT code, 3 runs (108 to 268 atoms): 75 to 913 s each on 16 vCPUs (AMD EPYC).", "r²SCAN+rVV10 single point of a slab in our DFT code, 3 runs (108 to 268 atoms): 116 to 592 s each on 16 vCPUs (AMD EPYC, Intel Xeon)."]}